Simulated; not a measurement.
{"property": "local vibrational modes of a defect", "host": "θ-Al₂O₃", "formula": "Al2O3", "defect": "Si on a site of Al paired with an interstitial H", "symbol": "Si_Al–H_i", "charge": "0", "space_group_of_the_host": "C2/m", "series": ["Local modes of an interstitial H paired with another defect, in θ-Al₂O₃", "Local modes of Si_Al–H_i in θ-Al₂O₃, by charge", "Local modes of Si_Al–H_i(0) across hosts"], "method": "Every value is calculated by DFT, and not measured, in the plane-wave PAW program VASP 6.6.1, and is in the meta-GGA r²SCAN unless it's under another method's name. The cell has 100 sites, on the lattice of r²SCAN in our DFT code, with one mean-value k-point, a cutoff of 500 eV and the PAW files Al, H_GW, O_GW_new and Si. Each run began with a rough one in PBEsol. The form and spin that it starts from were the lowest at this charge in HSE06, in a search of many sites, shapes and spins in our DFT code, on an earlier build, in which this charge is stable for some Fermi levels. That leaves out states whose carrier spreads into the host's bands. Such a search misses a lower form in about 4% of cases. r²SCAN relaxed that start, and moved each light atom (H#2 and Si#1) by ±0.02 Å along three axes. The other force constants began as the perfect supercell's in r²SCAN, with guessed springs for new bonds. Those that a local mode needs were then calculated, by further moves along it, until at least 95% of it lay along calculated moves. That analysis is by our own code. To compare methods, the screened hybrid HSE06 and the GGAs PBEsol and RPBE were each set to relax the defect in that cell, and to move it there along the highest of those modes, up to three (only the highest of a degenerate set), allowing for a small change in their shape. All keep that one lattice. Each method's own would change its values. A stretch's anharmonic levels solve Schrödinger's equation on r²SCAN's curve along that mode alone. That leaves out its coupling to bends, rotation and the neighbours' own motion, which matters most for H between two atoms or in a strong hydrogen bond. There is no dispersion term, spin–orbit coupling, temperature or zero-point expansion of the lattice.", "lab_check": "For modes of H, r²SCAN passed a check against 43 measured lines, mostly stretches, in Si, Ge, III–V and II–VI compounds and oxides. Taking the anharmonic fundamental where one is given, it was 3.3% off on average and 12% at worst, and its changes between defects in one host were 15% off, with the right sign in all 61 that were over 3%. Ten of those stretches have only a harmonic value, which was 5% too high on average. With the same anharmonic shifts, HSE06 was about 4% off (mostly too high), PBEsol 6% (mostly too low) and RPBE 3%. For modes of heavier atoms, r²SCAN passed a check against 45 measured lines in semiconductors, with none in an oxide. It found no mode for one. Its harmonic values of the rest were 2.0% off on average and 9% at worst, and its changes between defects in one host were 8% off, with the right sign in 269 of the 270 that were over 3%. HSE06 was about 2% off, and PBEsol and RPBE 3 to 4% too low. Over both H and heavier atoms, 45 isotope shifts were 4.6% off. Most of the measured lines were read in abstracts, reviews and tables, and no mode in a gap of the host's bands was among them.", "known_error": "In 95 defects in oxides, nitrides and other crystals with wide gaps, a cell of about twice this size changed local modes by 0.5% on average and 2.6% at most, but for one that relaxed otherwise. A 2×2×2 k-mesh changed those of about 120 defects by 0.2% on average and 3% at most. Harder PAW files at 950 eV changed 115 defects' modes by 0.5% on average and 7% at most. Moving every atom changed three defects' by at most 0.2%. A mode near a band's edge can count as local in one cell and not in another, and one can be missed if it's weakly localised, above all in a gap, or if it lies mostly on a displaced neighbour. Under 1,000 cm⁻¹ HSE06's values, which come from its forces, are now and then rough. ", "definitions": "A local mode here lies outside the perfect crystal's phonon bands (over 1% above their top, or in a gap and 2.5% clear of them), and has at least 30% of its kinetic energy on the light atoms and their neighbours. The defect's other atoms may have modes of their own, which are given apart, and only where they were calculated and lie over 2% above the bands. The point group is that of the atoms within about 3 Å of the defect, to 0.05 Å. Modes that it makes degenerate are given as one, at their mean, since the cell's shape and its k-points can split them, and can lower the point group too. Wavenumbers are harmonic unless they're called anharmonic, and are for each element's commonest isotope. Whether a mode shows in infrared absorption or Raman scattering isn't calculated. A light atom's force constants and own wavenumbers are with every other atom held, along its three principal axes, and aren't lines of a spectrum. Its quartiles are those of the wavenumbers among which its kinetic energy along that axis is shared once all atoms move. Inside the host's bands these are rough, since they rest mostly on the perfect crystal's force constants, and are no sharp lines. A small v is a vacancy.", "structure_in_r²SCAN": {"shape": "One Si lies on a 4-fold site of Al, with 1 H at 1.50 Å and 4 O at 1.69 to 1.75 Å. One H lies between the sites, with 1 Si at 1.50 Å, 1 Al at 1.69 Å and 1 O at 2.02 Å. Those two atoms are 1.50 Å apart.", "point_group": "C1", "atoms_Å": {"Si#1": "0.000 0.000 0.000", "H#2": "-0.886 1.184 -0.251", "O#3": "1.161 1.174 0.361", "Al#4": "0.035 2.579 0.022", "O#5": "-0.234 -0.257 -1.659", "O#6": "0.915 -1.459 0.292", "O#7": "-1.159 -0.266 1.285"}, "largest_force_left_eV/Å": 0.005}, "electrons_in_r²SCAN": {"net_spin_μB": 0, "least_gap_within_one_spin_at_the_k_point_eV": 5.58, "energies_of_other_net_spins_above_it_unrelaxed_eV": {"2 μB": 6.03}}, "top_of_the_host's_phonon_bands_in_r²SCAN": "955 cm⁻¹, from the force constants of a perfect cell of 190 sites. Those lack the long-range field of the longest longitudinal optical waves, which may lie higher, or in a gap. Without that field a gap among the optical bands can also close, and a mode in it then isn't listed.", "local_modes": [{"r²SCAN_wavenumber_cm⁻¹": 2223, "degeneracy": 1, "lies": "133% above the host's phonon bands", "motion": "It mainly stretches Si#1–H#2.", "shares_of_its_kinetic_energy": {"H#2": 0.98}, "moves_for_a_longest_of_1": {"H#2": "-0.50 0.86 -0.12"}, "changes_of_bonds_with_those_moves": {"Si#1–H#2": 1.02, "H#2–Al#4": -0.41}, "isotopes_in_r²SCAN": [{"change": "D in place of H at H#2", "wavenumber_cm⁻¹": 1592, "shift_cm⁻¹": -631.3, "ratio_of_H's_to_D's": 1.397}], "anharmonic_in_r²SCAN": {"fundamental_cm⁻¹": 2191, "change_from_the_harmonic_%": -1.5, "first_overtone_cm⁻¹": 4349, "fundamental_with_D_cm⁻¹": 1576, "ratio_of_H's_to_D's": 1.391, "change_in_Si#1–H#2_in_Å_and_energy_in_eV": ["-0.314 1.382", "-0.157 0.274", "0.000 0.000", "0.157 0.187", "0.314 0.633", "0.471 1.226"], "notes": ["Of the terms that are left out, the neighbours' giving way to its mean pull would by itself lower it by roughly 1%."]}, "by_method_cm⁻¹": {"r²SCAN": 2223, "HSE06": 2207, "PBEsol": 2138, "RPBE": 2192}, "methods'_range_as_%_of_their_mean": 3.9}, {"r²SCAN_wavenumber_cm⁻¹": 1751, "degeneracy": 1, "lies": "83% above the host's phonon bands", "shares_of_its_kinetic_energy": {"H#2": 0.97}, "moves_for_a_longest_of_1": {"H#2": "-0.84 -0.52 -0.18"}, "changes_of_bonds_with_those_moves": {"Si#1–H#2": 0.12, "H#2–Al#4": 0.92}, "isotopes_in_r²SCAN": [{"change": "D in place of H at H#2", "wavenumber_cm⁻¹": 1260, "shift_cm⁻¹": -491.1, "ratio_of_H's_to_D's": 1.39}], "by_method_cm⁻¹": {"r²SCAN": 1751, "HSE06": 1737, "PBEsol": 1676, "RPBE": 1717}, "methods'_range_as_%_of_their_mean": 4.4}, {"r²SCAN_wavenumber_cm⁻¹": 1327, "degeneracy": 1, "lies": "39% above the host's phonon bands", "motion": "H#2 moves across its bonds to Si#1 and Al#4: a bend, or wag.", "shares_of_its_kinetic_energy": {"H#2": 0.94, "O#5": 0.03}, "moves_for_a_longest_of_1": {"H#2": "0.21 -0.01 -0.98"}, "isotopes_in_r²SCAN": [{"change": "D in place of H at H#2", "no_value": "It then mixes with other modes, or no longer counts as local."}], "by_method_cm⁻¹": {"r²SCAN": 1327, "HSE06": 1313, "PBEsol": 1251, "RPBE": 1277}, "methods'_range_as_%_of_their_mean": 5.9}], "light_atoms_in_r²SCAN": [{"atom": "H#2", "neighbours_Å": {"Si#1": 1.5, "Al#4": 1.694}, "angle_between_them_°": 108, "principal_axes": [{"axis": "-0.50 0.86 -0.12", "force_constant_eV/Å²": 17.9, "own_wavenumber_cm⁻¹": 2199, "quartiles_cm⁻¹": [2220, 2220, 2220]}, {"axis": "0.84 0.52 0.17", "force_constant_eV/Å²": 11.1, "own_wavenumber_cm⁻¹": 1727, "quartiles_cm⁻¹": [1750, 1750, 1750]}, {"axis": "-0.21 0.01 0.98", "force_constant_eV/Å²": 6.2, "own_wavenumber_cm⁻¹": 1293, "quartiles_cm⁻¹": [1330, 1330, 1330]}], "harmonic_zero_point_energy_saved_by_D_meV": 94}, {"atom": "Si#1", "neighbours_Å": {"H#2": 1.5, "O#3": 1.69, "O#5": 1.695, "O#6": 1.747, "O#7": 1.751}, "principal_axes": [{"axis": "-0.02 0.99 0.11", "force_constant_eV/Å²": 41.1, "own_wavenumber_cm⁻¹": 632, "quartiles_cm⁻¹": [400, 600, 720]}, {"axis": "-0.48 0.09 -0.87", "force_constant_eV/Å²": 36.1, "own_wavenumber_cm⁻¹": 592, "quartiles_cm⁻¹": [330, 480, 730]}, {"axis": "0.87 0.07 -0.48", "force_constant_eV/Å²": 32.4, "own_wavenumber_cm⁻¹": 561, "quartiles_cm⁻¹": [350, 470, 670]}]}], "bonds_by_method_Å": {"Si#1–H#2": {"r²SCAN": 1.5, "HSE06": 1.504, "PBEsol": 1.518, "RPBE": 1.504}}, "host_crystal": {"primitive_cell_Å": ["0.0000 2.9100 0.0000", "-1.3533 0.0000 5.4554", "5.9045 -1.4550 -0.0128"], "supercell_matrices": {"100 sites": [[-2, 1, 1], [-3, -1, -1], [0, -2, 0]]}}, "run_times": ["r²SCAN relaxation, force constants and local modes, in VASP, in the small cell (101 atoms): 3,979 s on 16 vCPUs (Intel Xeon).", "HSE06 relaxation and displacements, in VASP, in the small cell (101 atoms): 1,365 s on 32 vCPUs (Intel Xeon).", "PBEsol relaxation and displacements, in VASP, in the small cell (101 atoms): 276 s on 16 vCPUs (AMD EPYC).", "RPBE relaxation and displacements, in VASP, in the small cell (101 atoms): 485 s on 16 vCPUs (AMD EPYC).", "r²SCAN single point at another spin, in VASP, in the small cell (101 atoms): 449 s on 16 vCPUs (AMD EPYC)."]}